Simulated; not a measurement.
{"series": "Reactions of MoCp2Cl2 in the gas: exchange at Mo–Cp", "what_changes": "the other molecule", "about": "These values are gathered from the members' own records, and the series may have further members that aren't given here. A pair of members is compared in the methods that have both. The methods disagree on it if two put it in opposite orders, each by more than any stated margin, and it's otherwise too close to tell if one is within that margin. Signs are counted likewise. A percentage is null where the mean size is within the margin. Agreement between methods doesn't show that they're right.", "quantities": [{"quantity": "the reaction's enthalpy at 298 K, in kJ/mol", "methods_and_checks": ["Single points in def2-TZVPD in PySCF, on ωB97X-D3(BJ) structures (or in a few cases ωB97X-V's) that the learned potential OrbMol-v2 proposed, with harmonic thermal terms. Each is one reaction of free molecules in the gas, which was listed by rule, and the pair may react faster in another way. Against measurements on small molecules, ωB97M-V missed three of our five marks. Its reaction enthalpies are off by 7 kJ/mol on average (8%) in 27 cases with no transition metal, which passed, and by 20 (24%) in 14 with one, which missed. Its 16 rates of abstraction are off threefold on average, which passed. Its 12 other rates are off twentyfold, and their changes between like cases by 106%, which missed. The worst are its only two of transition metals: Ti(NMe2)4 with NH3 is ten million times too slow, for no known reason, and Fe(CO)4 with H2, which changes spin, 20,000 times too fast. Its 20 activation energies are off by 7 kJ/mol (42%), which missed. In that order CCSD(T), which lacks that Ti case, is off by 6%, 16%, elevenfold, eightfold and 21%. Four more cases have no calculated rate. Nearly all the rates are of silanes and germanes, and none is of Mo, W, Ru, Rh or Ir, nor of an exchange between centres, a silylation, an addition to an oxo or a transfer of O."], "members": [{"member": "MoCp2Cl2 + Al(CH3)3 → Mo(CH3)CpCl2 + Al(CH3)2Cp (Cp is cyclopentadienyl, C5H5) (Mo(CH3)CpCl2 as a triplet)", "note": "Its own record has doubts.", "ωB97M-V": 78.1, "PW6B95-D3(BJ)": 81.0, "PBE0-D3(BJ)": 66.7, "r²SCAN-D4": 52.1}, {"member": "MoCp2Cl2 + AlCl3 → MoCpCl3 + AlCpCl2 (Cp is cyclopentadienyl, C5H5) (MoCpCl3 as a triplet)", "note": "Its own record has doubts.", "ωB97M-V": 105.8, "PW6B95-D3(BJ)": 102.3, "PBE0-D3(BJ)": 88.1, "r²SCAN-D4": 76.2}, {"member": "MoCp2Cl2 + AlH3 → MoHCpCl2 + AlH2Cp (Cp is cyclopentadienyl, C5H5) (MoHCpCl2 as a triplet)", "note": "Its own record has doubts.", "ωB97M-V": 40.4, "PW6B95-D3(BJ)": 43.9, "PBE0-D3(BJ)": 27.6, "r²SCAN-D4": 15.9}, {"member": "MoCp2Cl2 + CH3OH → Mo(CH3O)CpCl2 + CpH (Cp is cyclopentadienyl, C5H5) (Mo(CH3O)CpCl2 as a triplet)", "note": "Its own record has doubts.", "ωB97M-V": 64.2, "PW6B95-D3(BJ)": 77.1, "PBE0-D3(BJ)": 59.9, "r²SCAN-D4": 32.9}, {"member": "MoCp2Cl2 + HCOOH → Mo(HCOO)CpCl2 + CpH (Cp is cyclopentadienyl, C5H5) (Mo(HCOO)CpCl2 as a triplet)", "note": "Its own record has doubts.", "ωB97M-V": 46.2, "PW6B95-D3(BJ)": 59.6, "PBE0-D3(BJ)": 47.0, "r²SCAN-D4": 19.2}, {"member": "MoCp2Cl2 + HCl → MoCpCl3 + CpH (Cp is cyclopentadienyl, C5H5) (MoCpCl3 as a triplet)", "note": "Its own record has doubts.", "ωB97M-V": 54.7, "PW6B95-D3(BJ)": 61.6, "PBE0-D3(BJ)": 43.2, "r²SCAN-D4": 25.2}, {"member": "MoCp2Cl2 + HI → MoCpCl2I + CpH (Cp is cyclopentadienyl, C5H5) (MoCpCl2I as a triplet)", "note": "Its own record has doubts.", "ωB97M-V": 40.9, "PW6B95-D3(BJ)": 43.0, "PBE0-D3(BJ)": 24.5, "r²SCAN-D4": 13.4}, {"member": "MoCp2Cl2 + N2H4 → Mo(NH2NH)CpCl2 + CpH (Cp is cyclopentadienyl, C5H5) (Mo(NH2NH)CpCl2 as a triplet)", "note": "Its own record has doubts.", "ωB97M-V": 26.3, "PW6B95-D3(BJ)": 40.4, "PBE0-D3(BJ)": 20.7, "r²SCAN-D4": 2.1}, {"member": "MoCp2Cl2 + SiH4 → Mo(SiH3)CpCl2 + CpH (Cp is cyclopentadienyl, C5H5) (Mo(SiH3)CpCl2 as a triplet)", "note": "Its own record has doubts.", "ωB97M-V": 104.3, "PW6B95-D3(BJ)": 114.9, "PBE0-D3(BJ)": 91.1, "r²SCAN-D4": 90.3}], "agreement": {"margin": 4.0, "all methods": {"on_each_member's_sign": {"agree": 8, "disagree": 0, "too_close_to_tell": 1}, "on_each_pair's_order": {"agree": 29, "disagree": 0, "too_close_to_tell": 7}}, "PW6B95-D3(BJ) against ωB97M-V": {"on_each_member's_sign": {"agree": 9, "disagree": 0}, "on_each_pair's_order": {"agree": 30, "disagree": 0, "too_close_to_tell": 6}, "mean_difference": 6.99, "mean_absolute_difference_as_percent_of_the_mean_size": 12.5, "mean_absolute_difference_in_changes_between_members_as_percent_of_their_mean_size": 21.8}, "PBE0-D3(BJ) against ωB97M-V": {"on_each_member's_sign": {"agree": 9, "disagree": 0}, "on_each_pair's_order": {"agree": 32, "disagree": 0, "too_close_to_tell": 4}, "mean_difference": -10.2, "mean_absolute_difference_as_percent_of_the_mean_size": 16.7, "mean_absolute_difference_in_changes_between_members_as_percent_of_their_mean_size": 21.1}, "r²SCAN-D4 against ωB97M-V": {"on_each_member's_sign": {"agree": 8, "disagree": 0, "too_close_to_tell": 1}, "on_each_pair's_order": {"agree": 33, "disagree": 0, "too_close_to_tell": 3}, "mean_difference": -26.0, "mean_absolute_difference_as_percent_of_the_mean_size": 41.6, "mean_absolute_difference_in_changes_between_members_as_percent_of_their_mean_size": 16.1}}}, {"quantity": "the enthalpy of the fastest path's highest saddle over the free reactants at 298 K, in kJ/mol", "methods_and_checks": ["Single points in def2-TZVPD in PySCF, on ωB97X-D3(BJ) structures (or in a few cases ωB97X-V's) that the learned potential OrbMol-v2 proposed, with harmonic thermal terms. Each is one reaction of free molecules in the gas, which was listed by rule, and the pair may react faster in another way. Against measurements on small molecules, ωB97M-V missed three of our five marks. Its reaction enthalpies are off by 7 kJ/mol on average (8%) in 27 cases with no transition metal, which passed, and by 20 (24%) in 14 with one, which missed. Its 16 rates of abstraction are off threefold on average, which passed. Its 12 other rates are off twentyfold, and their changes between like cases by 106%, which missed. The worst are its only two of transition metals: Ti(NMe2)4 with NH3 is ten million times too slow, for no known reason, and Fe(CO)4 with H2, which changes spin, 20,000 times too fast. Its 20 activation energies are off by 7 kJ/mol (42%), which missed. In that order CCSD(T), which lacks that Ti case, is off by 6%, 16%, elevenfold, eightfold and 21%. Four more cases have no calculated rate. Nearly all the rates are of silanes and germanes, and none is of Mo, W, Ru, Rh or Ir, nor of an exchange between centres, a silylation, an addition to an oxo or a transfer of O."], "members": [{"member": "MoCp2Cl2 + AlCl3 → MoCpCl3 + AlCpCl2 (Cp is cyclopentadienyl, C5H5) (MoCpCl3 as a triplet)", "note": "Its own record has doubts.", "ωB97M-V": 56.8, "PW6B95-D3(BJ)": 56.8, "PBE0-D3(BJ)": 36.8, "r²SCAN-D4": 25.1}, {"member": "MoCp2Cl2 + AlH3 → MoHCpCl2 + AlH2Cp (Cp is cyclopentadienyl, C5H5) (MoHCpCl2 as a triplet)", "note": "Its own record has doubts.", "ωB97M-V": 18.7, "PW6B95-D3(BJ)": 15.1, "PBE0-D3(BJ)": -2.2, "r²SCAN-D4": -11.9}, {"member": "MoCp2Cl2 + CH3OH → Mo(CH3O)CpCl2 + CpH (Cp is cyclopentadienyl, C5H5) (Mo(CH3O)CpCl2 as a triplet)", "note": "Its own record has doubts.", "ωB97M-V": 101.3, "PW6B95-D3(BJ)": 112.0, "PBE0-D3(BJ)": 86.2, "r²SCAN-D4": 58.7}, {"member": "MoCp2Cl2 + HCOOH → Mo(HCOO)CpCl2 + CpH (Cp is cyclopentadienyl, C5H5) (Mo(HCOO)CpCl2 as a triplet)", "note": "Its own record has doubts.", "ωB97M-V": 119.3, "PW6B95-D3(BJ)": 129.1, "PBE0-D3(BJ)": 101.9, "r²SCAN-D4": 71.9}, {"member": "MoCp2Cl2 + HCl → MoCpCl3 + CpH (Cp is cyclopentadienyl, C5H5) (MoCpCl3 as a triplet)", "note": "Its own record has doubts.", "ωB97M-V": 123.9, "PW6B95-D3(BJ)": 128.7, "PBE0-D3(BJ)": 101.1, "r²SCAN-D4": 86.0}, {"member": "MoCp2Cl2 + HI → MoCpCl2I + CpH (Cp is cyclopentadienyl, C5H5) (MoCpCl2I as a triplet)", "note": "Its own record has doubts.", "ωB97M-V": 150.0, "PW6B95-D3(BJ)": 133.2, "PBE0-D3(BJ)": 124.9, "r²SCAN-D4": 112.3}, {"member": "MoCp2Cl2 + N2H4 → Mo(NH2NH)CpCl2 + CpH (Cp is cyclopentadienyl, C5H5) (Mo(NH2NH)CpCl2 as a triplet)", "note": "Its own record has doubts.", "ωB97M-V": 92.4, "PW6B95-D3(BJ)": 92.3, "PBE0-D3(BJ)": 72.9, "r²SCAN-D4": 52.6}, {"member": "MoCp2Cl2 + SiH4 → Mo(SiH3)CpCl2 + CpH (Cp is cyclopentadienyl, C5H5) (Mo(SiH3)CpCl2 as a triplet)", "note": "Its own record has doubts.", "ωB97M-V": 190.8, "PW6B95-D3(BJ)": 194.7, "PBE0-D3(BJ)": 161.6, "r²SCAN-D4": 161.1}], "agreement": {"margin": 4.0, "all methods": {"on_each_member's_sign": {"agree": 7, "disagree": 1}, "on_each_pair's_order": {"agree": 27, "disagree": 0, "too_close_to_tell": 1}}, "PW6B95-D3(BJ) against ωB97M-V": {"on_each_member's_sign": {"agree": 8, "disagree": 0}, "on_each_pair's_order": {"agree": 27, "disagree": 0, "too_close_to_tell": 1}, "mean_difference": 1.09, "mean_absolute_difference_as_percent_of_the_mean_size": 5.8, "mean_absolute_difference_in_changes_between_members_as_percent_of_their_mean_size": 15.6}, "PBE0-D3(BJ) against ωB97M-V": {"on_each_member's_sign": {"agree": 7, "disagree": 0, "too_close_to_tell": 1}, "on_each_pair's_order": {"agree": 27, "disagree": 0, "too_close_to_tell": 1}, "mean_difference": -21.2, "mean_absolute_difference_as_percent_of_the_mean_size": 19.9, "mean_absolute_difference_in_changes_between_members_as_percent_of_their_mean_size": 8.3}, "r²SCAN-D4 against ωB97M-V": {"on_each_member's_sign": {"agree": 7, "disagree": 1}, "on_each_pair's_order": {"agree": 28, "disagree": 0}, "mean_difference": -37.2, "mean_absolute_difference_as_percent_of_the_mean_size": 34.9, "mean_absolute_difference_in_changes_between_members_as_percent_of_their_mean_size": 11.7}}}]}